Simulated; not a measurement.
{"material": "I-42d CaGeN₂(110) on I4/mmm CaO₂(001)", "family": "junctions of semiconductors and insulators", "design": {"substrate": "CaO2", "film": "CaGeN2", "fit": 1}, "method": "One abrupt interface between two stoichiometric slabs in vacuum, at 0 K, with the film strained to the substrate. Indices are on the axes of each space group's standard setting. Each crystal was relaxed beforehand in r²SCAN+rVV10 in VASP. The learned potential PET-MAD ranked its faces and endings, and with D3 chose the arrangement, and but for magnetic metals and some other magnets set the film's thinning and inner displacements and each slab's far face, which DFT holds as they are. r²SCAN+rVV10 in our DFT code (PAW, 480 eV, dipole correction) relaxed up to 6 Å on each side of the interface, and the same atoms of each slab alone, for up to three pairs of endings. The values are those of the pair with the highest work of separation less the cost of its two cuts, which is the potential's less what the bare slabs gain in DFT. Band edges are those of the unstrained bulk crystals in HSE06, plus any spin–orbit shift, lined up by the atoms' potentials in each slab's middle, and followed to the interface along any field there. The spin–orbit shifts of CaGeN₂ are from r²SCAN in VASP.", "check_against_measurements": {"summary": "The valence offsets were compared with published measurements on 103 pairs, whatever face was measured, and the conduction offsets on 40, many of them derived from measured gaps. They were 0.91 and 0.93 eV off (root mean square). Half of the valence offsets were within 0.38 eV, but 19 missed by over 1 eV, and the worst by 3.9 eV. Sorted afterwards, those with a face that is said to be made neutral by a partly filled plane, or with a warning of a field, did no better than predicting no change, and those with a gap of over 6 eV were about 1.2 eV off. The work and the dipole are unchecked. About a fifth of the library was added after this comparison: most of its magnets, ordered alloys and semimetals, every crystal of over 24 atoms, and those with Pr, Nd or a noble gas.", "properties": {"valence offset": {"bar": "missed, with a mean error in a change of 0.92 eV, against a bar of 0.35 and 1.76 for predicting no change", "least_change_taken_as_resolved": "0.95 eV"}, "conduction offset": {"bar": "missed, with a mean error in a change of 0.70 eV, against a bar of 0.35 and 1.42 for predicting no change", "least_change_taken_as_resolved": "0.95 eV"}}}, "known_limit": "Our DFT code often warns that a k-mesh, which is shifted off Γ, lacks the crystal's symmetry. For 107 bulk crystals with that warning, the HSE06 gaps were within 0.1 eV of VASP's. Its effect on the slabs is untested.", "warnings": ["Nothing tests how far the two crystals would react in time, or whether this interface could be grown. Other faces, endings or oxygen contents can give very different values."], "caution": "Some of these results are doubtful; see the notes after them.", "substrate": {"formula": "CaO2", "space_group": "I4/mmm", "lattice_lengths_A": [3.273, 3.273, 6.634], "face": "(001)", "cells_in_the_ending": 1, "outer_planes_before_relaxing": "O, Ca at 0.8 Å, O at 1.5 Å", "on_the_relaxed_bare_face": "each element's outermost atom lies at a depth of 0.0 Å for O and 0.8 Å for Ca", "hse06_gap_eV": 5.02, "r2scan_rvv10_gap_without_spin_orbit_coupling_eV": 3.51, "spin_orbit_coupling_included": false, "bare_ionisation_energy_eV": 6.45, "bare_electron_affinity_eV": 1.43}, "film": {"formula": "CaGeN2", "space_group": "I-42d", "lattice_lengths_A": [5.435, 5.435, 7.067], "face": "(110)", "cells_in_the_ending": 1, "outer_planes_before_relaxing": "N, CaGe at 0.3 Å, N at 0.6 Å, N at 1.9 Å", "on_the_relaxed_bare_face": "each element's outermost atom lies at a depth of 0.0 Å for N, 0.1 Å for Ca and 0.6 Å for Ge", "note": "The lattice lengths are the unstrained crystal's, and the bare levels the strained film's.", "hse06_gap_eV": 4.01, "r2scan_rvv10_gap_without_spin_orbit_coupling_eV": 3.28, "spin_orbit_coupling_included": true, "bare_ionisation_energy_eV": 5.03, "bare_electron_affinity_eV": 1.02}, "fit": "2 cells of CaGeN₂(110) on 5 of CaO₂(001), with [1-10] along [120], in 53.6 Å² and 170 atoms; the film is strained by +3.6% and −4.8% in the plane and +1.7% along its normal", "values": {"valence_offset_eV": 1.64, "conduction_offset_eV": 0.64, "work_of_separation_J_per_m2": 0.62, "shortest_distance_across_A": 2.4, "interface_dipole_eV": 0.22, "alignment": "staggered (type II), with the lower conduction edge in CaO₂ and the higher valence edge in CaGeN₂"}, "standard_errors": {}, "definitions": {"valence_offset_eV": "The film's valence edge less the substrate's.", "conduction_offset_eV": "The film's conduction edge less the substrate's.", "work_of_separation_J_per_m2": "The energy to part the interface into two relaxed slabs, with the film still strained.", "shortest_distance_across_A": "The shortest distance between an atom of the substrate and one of the film.", "interface_dipole_eV": "How far joining raises the film's levels against the substrate's, from where a common vacuum level puts them."}, "search": ["the learned potential PET-MAD, with D3's dispersion, relaxed 32 placings, and has a work of separation of 0.70 J/m² for this one", "CaO₂ ends, before relaxing and in one cell of its face, in O, Ca at 0.8 Å, O at 1.5 Å", "CaGeN₂ ends, before relaxing and in one cell of its face, in N, CaGe at 0.3 Å, N at 0.6 Å, N at 1.9 Å"], "other_endings": [], "bonding": "shortest distance across 2.40 Å (Ca–O, the film's atom first); contacts within 1.17 times their covalent radii and 0.7 Å of both atoms' shortest: Ca–O 3.7 per nm² at 2.40–2.46 Å, N–Ca 1.9 per nm² at 2.41 Å", "structure": {"cell_A": [[3.273, 6.546, 0.0], [-6.546, 3.273, 0.0], [0.0, 0.0, 51.84]], "symbols": "O Ca O O Ca O O Ca O O Ca O O Ca O O Ca O O Ca O O Ca O O Ca O O Ca O O Ca O O Ca O O Ca O O Ca O O Ca O O Ca O O Ca O O Ca O O Ca O O Ca O O Ca O O Ca O O Ca O O Ca O O Ca O O Ca O O Ca O O Ca O O Ca O O Ca O N Ca Ge N N Ca Ge N N Ca Ge N N Ca Ge N N Ca Ge N N Ca Ge N N Ca Ge N N Ca Ge N N Ca Ge N N Ca Ge N N Ca Ge N N Ca Ge N N Ca Ge N N Ca Ge N N Ca Ge N N Ca Ge N N Ca Ge N N Ca Ge N N Ca Ge N N Ca Ge N", "substrate_atoms": 90, "positions_from_the_learned_potential_A": [[-3.28, 3.26, 6.52], [-1.64, 4.9, 7.34], [-3.27, 3.27, 8.03], [-1.65, 4.91, 9.88], [-3.28, 3.27, 10.64], [-1.64, 4.91, 11.38], [-3.27, 3.27, 13.19], [-1.64, 4.91, 13.94], [-3.27, 3.27, 14.69], [-1.64, 4.91, 16.51], [-3.27, 3.27, 17.26], [-1.64, 4.91, 18.01], [-3.27, 3.27, 19.82], [-1.6, 4.9, 20.48], [-3.17, 3.24, 21.32], [-1.63, 5.0, 23.54], [-3.34, 3.3, 23.72], [-1.67, 4.6, 24.99], [-3.28, 6.54, 6.52], [-1.64, 8.18, 7.34], [-3.27, 6.54, 8.03], [-1.65, 8.19, 9.88], [-3.28, 6.55, 10.64], [-1.64, 8.18, 11.38], [-3.27, 6.55, 13.19], [-1.64, 8.18, 13.94], [-3.27, 6.55, 14.69], [-1.64, 8.18, 16.51], [-3.27, 6.55, 17.26], [-1.64, 8.18, 18.01], [-3.27, 6.55, 19.82], [-1.6, 8.15, 20.57], [-3.22, 6.51, 21.32], [-1.67, 8.23, 23.13], [-3.32, 6.63, 23.66], [-1.64, 8.19, 24.65], [-3.28, 9.81, 6.52], [-4.91, 4.9, 7.34], [-3.27, 9.81, 8.03], [-4.92, 4.91, 9.88], [3.26, 6.55, 10.64], [-4.91, 4.91, 11.38], [0.0, 0.0, 13.19], [-4.91, 4.91, 13.94], [0.0, 0.0, 14.69], [-4.91, 4.91, 16.51], [0.0, 0.0, 17.26], [-4.91, 4.91, 18.01], [0.0, 0.0, 19.82], [-4.91, 4.91, 20.54], [-3.29, 9.76, 21.31], [-4.95, 4.96, 23.02], [-6.54, 3.27, 23.65], [-4.8, 4.92, 24.54], [-0.0, 3.26, 6.52], [1.63, 4.9, 7.34], [-0.0, 3.27, 8.03], [1.62, 4.91, 9.88], [-0.01, 3.27, 10.64], [1.64, 4.91, 11.38], [0.0, 3.27, 13.19], [1.64, 4.91, 13.94], [0.0, 3.27, 14.69], [1.64, 4.91, 16.51], [0.0, 3.27, 17.26], [1.64, 4.91, 18.01], [0.0, 3.27, 19.82], [1.61, 4.9, 20.52], [-0.01, 3.24, 21.33], [1.52, 4.98, 23.33], [0.04, 3.23, 24.04], [1.75, 4.82, 24.83], [-0.0, 6.54, 6.52], [-1.64, 1.63, 7.34], [-0.0, 6.54, 8.03], [-1.65, 1.64, 9.88], [-0.01, 6.55, 10.64], [-1.64, 1.64, 11.38], [0.0, 6.55, 13.19], [-1.64, 1.64, 13.94], [0.0, 6.55, 14.69], [-1.64, 1.64, 16.51], [0.0, 6.55, 17.26], [-1.64, 1.64, 18.01], [0.0, 6.55, 19.82], [-1.63, 1.61, 20.45], [0.04, 6.52, 21.33], [-1.7, 1.61, 23.59], [0.02, 6.51, 24.58], [-1.27, 1.41, 25.01], [-2.63, 5.86, 45.32], [0.03, 6.19, 45.22], [-1.17, 2.58, 44.7], [0.15, 3.83, 44.63], [-3.88, 7.75, 43.27], [-2.22, 5.15, 43.06], [1.08, 3.58, 43.02], [-5.27, 5.02, 42.77], [0.44, 4.19, 41.39], [-1.46, 2.76, 41.06], [0.27, 6.03, 41.11], [-3.06, 5.31, 40.78], [-5.52, 4.51, 39.46], [0.97, 3.63, 39.15], [-2.19, 5.2, 39.14], [-3.63, 8.28, 38.83], [-2.81, 5.83, 37.5], [0.15, 6.08, 37.19], [-1.37, 2.75, 37.19], [0.21, 3.69, 36.88], [-3.88, 7.78, 35.55], [-2.31, 5.26, 35.24], [1.09, 3.57, 35.24], [-5.27, 5.01, 34.92], [0.46, 4.19, 33.59], [-1.49, 2.81, 33.28], [0.27, 6.02, 33.28], [-3.07, 5.33, 32.97], [-5.53, 4.52, 31.65], [1.01, 3.61, 31.35], [-2.19, 5.21, 31.31], [-3.6, 8.3, 31.05], [-2.82, 5.84, 29.66], [0.2, 5.99, 29.29], [-1.4, 2.76, 29.42], [0.16, 3.7, 29.17], [-4.01, 7.99, 27.87], [-2.47, 5.28, 27.09], [1.29, 3.41, 27.79], [-5.06, 5.04, 27.22], [-0.99, 0.95, 45.32], [-4.88, 4.55, 45.22], [-2.8, 7.49, 44.7], [-1.48, 8.74, 44.63], [-2.24, 2.84, 43.27], [2.69, 6.79, 43.06], [-3.83, 1.94, 43.02], [-0.36, 6.66, 42.77], [-4.47, 2.56, 41.39], [-3.09, 7.67, 41.06], [-4.64, 4.39, 41.11], [1.85, 6.95, 40.78], [-0.61, 6.15, 39.46], [-3.94, 1.99, 39.15], [-0.55, 0.29, 39.14], [-1.99, 3.38, 38.83], [-1.17, 0.92, 37.5], [-4.76, 4.45, 37.19], [-3.01, 7.66, 37.19], [-1.43, 8.6, 36.88], [-2.25, 2.87, 35.55], [-0.67, 0.35, 35.24], [-3.82, 1.93, 35.24], [-0.36, 6.65, 34.92], [-4.45, 2.56, 33.59], [-3.12, 7.72, 33.28], [-4.64, 4.39, 33.28], [1.84, 6.97, 32.97], [-0.59, 6.1, 31.64], [-0.64, 8.45, 31.37], [-0.55, 0.31, 31.31], [-2.06, 3.38, 31.04], [-1.21, 0.93, 29.67], [-4.61, 4.29, 29.39], [-3.01, 7.67, 29.41], [-1.39, 8.51, 29.16], [-2.33, 3.01, 27.82], [-0.75, 0.51, 27.1], [-0.36, 8.31, 27.69], [-0.23, 6.7, 27.01]], "relaxed_positions_A": [[-3.28, 3.26, 6.52], [-1.64, 4.9, 7.34], [-3.27, 3.27, 8.03], [-1.65, 4.91, 9.88], [-3.28, 3.27, 10.64], [-1.64, 4.91, 11.38], [-3.27, 3.27, 13.19], [-1.64, 4.91, 13.94], [-3.27, 3.27, 14.69], [-1.64, 4.91, 16.51], [-3.27, 3.27, 17.26], [-1.64, 4.91, 18.01], [-3.27, 3.27, 19.82], [-1.59, 4.89, 20.52], [-3.16, 3.23, 21.32], [-1.62, 4.99, 23.48], [-3.33, 3.29, 23.76], [-1.7, 4.68, 24.94], [-3.28, 6.54, 6.52], [-1.64, 8.18, 7.34], [-3.27, 6.54, 8.03], [-1.65, 8.19, 9.88], [-3.28, 6.55, 10.64], [-1.64, 8.18, 11.38], [-3.27, 6.55, 13.19], [-1.64, 8.18, 13.94], [-3.27, 6.55, 14.69], [-1.64, 8.18, 16.51], [-3.27, 6.55, 17.26], [-1.64, 8.18, 18.01], [-3.27, 6.55, 19.82], [-1.59, 8.14, 20.64], [-3.21, 6.49, 21.31], [-1.7, 8.25, 23.09], [-3.31, 6.61, 23.7], [-1.63, 8.18, 24.59], [-3.28, 9.81, 6.52], [-4.91, 4.9, 7.34], [-3.27, 9.81, 8.03], [-4.92, 4.91, 9.88], [3.26, 6.55, 10.64], [-4.91, 4.91, 11.38], [0.0, 0.0, 13.19], [-4.91, 4.91, 13.94], [0.0, 0.0, 14.69], [-4.91, 4.91, 16.51], [0.0, 0.0, 17.26], [-4.91, 4.91, 18.01], [0.0, 0.0, 19.82], [-4.9, 4.89, 20.61], [-3.28, 9.75, 21.31], [-4.94, 4.95, 23.01], [-6.55, 3.28, 23.66], [-4.83, 4.91, 24.53], [-0.0, 3.26, 6.52], [1.63, 4.9, 7.34], [-0.0, 3.27, 8.03], [1.62, 4.91, 9.88], [-0.01, 3.27, 10.64], [1.64, 4.91, 11.38], [0.0, 3.27, 13.19], [1.64, 4.91, 13.94], [0.0, 3.27, 14.69], [1.64, 4.91, 16.51], [0.0, 3.27, 17.26], [1.64, 4.91, 18.01], [0.0, 3.27, 19.82], [1.62, 4.88, 20.59], [-0.01, 3.23, 21.32], [1.51, 4.96, 23.3], [0.03, 3.24, 24.12], [1.76, 4.84, 24.79], [-0.0, 6.54, 6.52], [-1.64, 1.63, 7.34], [-0.0, 6.54, 8.03], [-1.65, 1.64, 9.88], [-0.01, 6.55, 10.64], [-1.64, 1.64, 11.38], [0.0, 6.55, 13.19], [-1.64, 1.64, 13.94], [0.0, 6.55, 14.69], [-1.64, 1.64, 16.51], [0.0, 6.55, 17.26], [-1.64, 1.64, 18.01], [0.0, 6.55, 19.82], [-1.62, 1.6, 20.49], [0.05, 6.5, 21.32], [-1.68, 1.65, 23.48], [0.02, 6.5, 24.6], [-1.36, 1.44, 24.94], [-2.66, 5.88, 45.3], [0.0, 6.21, 45.2], [-1.19, 2.59, 44.68], [0.12, 3.85, 44.61], [-3.91, 7.77, 43.24], [-2.25, 5.17, 43.04], [1.05, 3.6, 42.99], [-5.3, 5.04, 42.75], [0.41, 4.21, 41.37], [-1.48, 2.78, 41.03], [0.24, 6.05, 41.09], [-3.09, 5.33, 40.76], [-5.55, 4.53, 39.43], [0.94, 3.65, 39.12], [-2.22, 5.22, 39.12], [-3.66, 8.3, 38.81], [-2.84, 5.85, 37.48], [0.12, 6.1, 37.17], [-1.4, 2.77, 37.17], [0.18, 3.71, 36.85], [-3.91, 7.8, 35.53], [-2.34, 5.28, 35.21], [1.06, 3.59, 35.21], [-5.3, 5.03, 34.9], [0.43, 4.21, 33.57], [-1.52, 2.83, 33.26], [0.24, 6.04, 33.26], [-3.09, 5.35, 32.94], [-5.55, 4.53, 31.61], [0.98, 3.63, 31.34], [-2.22, 5.23, 31.29], [-3.63, 8.31, 31.02], [-2.83, 5.85, 29.61], [0.16, 6.02, 29.3], [-1.42, 2.77, 29.39], [0.16, 3.71, 29.15], [-3.98, 7.99, 27.8], [-2.48, 5.3, 27.12], [1.27, 3.44, 27.74], [-5.1, 5.07, 27.16], [-1.02, 0.97, 45.3], [-4.91, 4.57, 45.2], [-2.83, 7.5, 44.68], [-1.51, 8.76, 44.61], [-2.27, 2.86, 43.24], [2.66, 6.81, 43.04], [-3.86, 1.96, 42.99], [-0.39, 6.67, 42.75], [-4.5, 2.58, 41.37], [-3.12, 7.69, 41.03], [-4.67, 4.41, 41.09], [1.82, 6.97, 40.76], [-0.64, 6.17, 39.43], [-3.97, 2.01, 39.12], [-0.58, 0.31, 39.12], [-2.02, 3.39, 38.81], [-1.2, 0.94, 37.48], [-4.79, 4.47, 37.17], [-3.03, 7.68, 37.17], [-1.46, 8.62, 36.85], [-2.27, 2.89, 35.53], [-0.7, 0.37, 35.21], [-3.85, 1.95, 35.21], [-0.39, 6.67, 34.9], [-4.48, 2.58, 33.57], [-3.15, 7.74, 33.26], [-4.67, 4.4, 33.26], [1.81, 6.99, 32.94], [-0.62, 6.12, 31.6], [-0.68, 8.48, 31.36], [-0.58, 0.32, 31.28], [-2.08, 3.39, 31.01], [-1.21, 0.94, 29.62], [-4.67, 4.32, 29.37], [-3.03, 7.68, 29.38], [-1.41, 8.54, 29.13], [-2.32, 3.01, 27.76], [-0.78, 0.53, 27.15], [-0.38, 8.34, 27.65], [-0.23, 6.71, 26.99]], "largest_force_eV_per_A": 0.067}, "notes_on_the_results": {"warnings": ["The comparison with measurements had no search of the whole zone, and took every spin–orbit shift from r²SCAN, so it doesn't test how the edges of CaO₂ are found here."]}, "run_times": ["structure search with the learned potential PET-MAD and D3 (170 atoms): 274 s on 16 vCPUs (Intel Xeon).", "r²SCAN+rVV10 potentials and edges of a bulk crystal in our DFT code, 2 runs (3 to 8 atoms): 4 to 5 s each on 16 vCPUs (AMD EPYC).", "HSE06 band edges of a bulk crystal in our DFT code, 2 runs (3 to 8 atoms): 6 to 9 s each on 16 vCPUs (AMD EPYC, Intel Xeon).", "r²SCAN+rVV10 relaxation of a slab in our DFT code, 3 runs (80 to 170 atoms): 51 to 400 s each on 16 vCPUs (AMD EPYC, Intel Xeon).", "r²SCAN+rVV10 single point of a slab in our DFT code, 3 runs (80 to 170 atoms): 59 to 312 s each on 16 vCPUs (AMD EPYC, Intel Xeon).", "HSE06 band edges of CaO₂, at listed points and over the zone, in our DFT code (3 atoms): 11 s on 16 vCPUs (AMD EPYC).", "HSE06 band edges of CaGeN₂, at listed points and over the zone, in our DFT code (8 atoms): 17 s on 16 vCPUs (AMD EPYC)."]}